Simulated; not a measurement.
{"property": "nucleation of a metal on a surface: a small cluster, flat against heaped", "metal": "W", "atoms": 4, "substrate": "bare WC(0001), ending in W", "series": ["W clusters on bare WC(0001), ending in W, by the number of atoms", "Clusters of 4 atoms on bare WC(0001), ending in W, by the metal", "Clusters of 4 W atoms, by the substrate"], "slab": "The slab was cut from the bulk crystal, with 7 atomic layers, and W outermost on both sides. The lowest 3 are held at the bulk's places. Its cell has 84 atoms.", "method": "Plane-wave PAW DFT, with a dipole correction, a 3×3 k-mesh and 0.15 eV of Gaussian smearing, from which the energies are extrapolated to none. r²SCAN+rVV10 (cutoff 450 eV) chose the structures. RPBE (420 eV) and PBEsol (420 eV) relaxed those again wherever they give a value, with no wider search. All are on r²SCAN+rVV10's lattice. In the DFT code each final energy had a search for lower electronic states with collinear spins, which doesn't try every magnetic order. There is no spin–orbit, zero-point or thermal term, and no vibrations were calculated. The free atom is in each method's lowest state, which needn't be the real atom's.", "search": "The learned potentials PET-MAD-S v1.6.0 and PET-OMat-S v1.0.0 (with D3) and a third one relaxed 450 random, grown and altered starts, and any that split or came within 4.3 Å of its periodic image was dropped. r²SCAN+rVV10 at 450 eV on a 2×2 k-mesh shifted off Γ began to relax 14 of their low structures, and went on with 4, of which 2 had the full settings. A potential also chose some of the relaxations' steps, but every structure here ends on DFT's own forces (at most 0.06 eV/Å, or 0.08 in the other relaxed methods).", "definitions": "A cluster is heaped if an atom sits on top of others, or stands over 1.2 Å above one and clearly further from the slab, so an upright one counts. Any other is called flat, and can be tilted, puckered or even three-dimensional. Either may be a saddle. One under which a bond of the slab has parted counts apart, as reacted. Reactions, alloying and defects weren't searched for. But for their difference, the energies are of the lower of flat and heaped, and a positive binding is a gain.", "known_errors": "This method missed our own marks against measurements. In r²SCAN+rVV10, dimers' binding on metals had a median error of 47% (0.09 eV; always guessing the measured median gives 34%), too strong in 6 of 14, with the right sign in 10 of 11 changes over 0.1 eV. Lone atoms' binding, nearly all on metals, had a median error of 26% (0.53 eV; always guessing the measured median gives 15%), too strong in 21 of 26, with the right sign in 48 of 62 changes over 0.1 eV. Whether the flat cluster of six is the lower gave the observed wetting in 50 of 59 pairs, and wrongly said 'wets' in 9 and 'does not wet' in 0, while guessing that metals alone are wetted gets 50. No nitride, silica or passivated face was among these. A search of twice the effort from another seed, on 25 random pairs of this sort, ended over 0.1 eV lower for 8 of 129 structures and as much higher for 1 (by at most 1.2 eV, or 11% of that one's binding against free atoms). It found 6 forms that the first hadn't, and missed 3. With a denser mesh (and a metal one layer thicker) or a wider sheet, the binding per atom of 12 clusters of four against free atoms moved by at most 0.09 eV (2%). Heaped less flat moved by at most 0.11 eV (10% of its mean size), but for one case whose new search missed the lowest heap, by 2.0 eV.", "doubts": ["Some of these results are doubtful; see the notes after them."], "energies_eV": {"heaped less flat, for the whole cluster (positive if flat is lower)": {"r²SCAN+rVV10": 1.69, "RPBE": 1.46, "PBEsol": 1.65}, "binding per atom, against lone adatoms": {"r²SCAN+rVV10": 0.71, "RPBE": 0.65, "PBEsol": 0.74}, "binding of the last atom, against a lone adatom": {"r²SCAN+rVV10": 1.68, "RPBE": 1.55, "PBEsol": 1.66}, "energy per atom over the bulk metal": {"r²SCAN+rVV10": 1.51, "RPBE": 1.35, "PBEsol": 1.46}, "binding per atom, against free atoms": {"r²SCAN+rVV10": 6.84, "RPBE": 6.3, "PBEsol": 7.68}, "binding against two clusters, of 2 and 2 atoms": {"r²SCAN+rVV10": 2.04, "RPBE": 1.81, "PBEsol": 2.0}}, "agreement_on_the_sign": {"heaped less flat, for the whole cluster (positive if flat is lower)": "all 3 methods agree", "binding per atom, against lone adatoms": "all 3 methods agree"}, "structures_in_r²SCAN+rVV10": {"surface_cell_ang": [[10.07, 0.0], [-5.04, 8.72]], "flat": {"shape": "planar", "raised_atoms": 0, "distances_between_neighbours_ang": [2.5, 2.5, 2.54, 2.55, 2.89], "each_atom's_nearest_in_the_slab_ang": ["W 2.62, W 2.62, W 2.95", "W 2.54, W 2.63", "W 2.54, W 2.63", "W 2.63, W 2.63"], "heights_over_the_clean_slab's_highest_atom_but_H_ang": [2.19, 2.11, 2.11, 2.2], "largest_move_of_a_slab_atom_but_H_ang": 0.08, "bader_charge_e": -0.55, "atoms'_Hirshfeld_moments_muB": [0.0, 0.0, 0.0, 0.0], "moment_of_the_cell_muB": 0.0, "work_function_eV": 3.73, "binding_within_the_cluster_lifted_off_and_frozen_eV": 11.79, "binding_of_that_frozen_cluster_to_the_slab_eV": 15.57, "distance_to_its_periodic_image_ang": 5.9, "atoms_from_its_middle_ang": ["W -1.04 1.80 0.04", "W -1.24 -0.73 -0.04", "W 1.26 0.71 -0.04", "W 1.03 -1.78 0.05"], "nearest_slab_atoms_ang": ["W -0.04 0.07 -2.13", "W 0.02 2.92 -2.09", "W -2.53 1.44 -2.09", "W -2.59 -1.47 -2.17", "W 2.57 1.51 -2.17", "W -0.04 -2.89 -2.09", "W 2.52 -1.41 -2.09"]}, "heaped": {"shape": "three-dimensional", "raised_atoms": 1, "distances_between_neighbours_ang": [2.4, 2.4, 2.4, 2.91, 2.91, 2.91], "each_atom's_nearest_in_the_slab_ang": ["W 2.60, W 2.60, W 2.70", "W 2.60, W 2.60, W 2.70", "W 4.06", "W 2.60, W 2.60, W 2.70"], "heights_over_the_clean_slab's_highest_atom_but_H_ang": [2.05, 2.05, 3.76, 2.05], "largest_move_of_a_slab_atom_but_H_ang": 0.08, "bader_charge_e": -0.15, "atoms'_Hirshfeld_moments_muB": [0.3, 0.3, 0.5, 0.3], "moment_of_the_cell_muB": 2.0, "work_function_eV": 3.75, "binding_within_the_cluster_lifted_off_and_frozen_eV": 11.01, "binding_of_that_frozen_cluster_to_the_slab_eV": 14.66, "distance_to_its_periodic_image_ang": 7.7, "atoms_from_its_middle_ang": ["W 0.84 1.46 -0.43", "W 0.84 -1.46 -0.43", "W 0.00 0.00 1.28", "W -1.68 0.00 -0.43"], "nearest_slab_atoms_ang": ["W -0.85 1.48 -2.40", "W 1.71 0.00 -2.40", "W -0.85 -1.48 -2.41", "W 1.71 -2.96 -2.49", "W -3.42 0.00 -2.49", "W 1.71 2.96 -2.49"]}}, "lone_adatom": {"binding_against_the_free_atom_eV": {"r²SCAN+rVV10": 6.13, "RPBE": 5.65, "PBEsol": 6.94}, "in_r²SCAN+rVV10": {"each_atom's_nearest_in_the_slab_ang": ["W 2.52, W 2.52, W 2.52"], "heights_over_the_clean_slab's_highest_atom_but_H_ang": [1.89], "largest_move_of_a_slab_atom_but_H_ang": 0.04, "bader_charge_e": -0.18, "atoms'_Hirshfeld_moments_muB": [0.0], "moment_of_the_cell_muB": 0.0, "work_function_eV": 4.26}}, "free_atom's_unpaired_electrons": {"r²SCAN+rVV10": 6.0, "RPBE": 6.0, "PBEsol": 6.0}, "bulk_metal_cohesive_energy_eV": {"r²SCAN+rVV10": 8.35, "RPBE": 7.65, "PBEsol": 9.14}, "clean_slab_in_r²SCAN+rVV10": {"work_function_eV": 5.18}, "other_runs": "Those of the lone adatom, the clean slab and the other references are in this pair's record of two atoms, and each smaller cluster's in its own.", "notes_on_the_results": {"doubts": ["The program questioned the state or energy of the heaped cluster in r²SCAN+rVV10 (unconfirmed_state)."]}, "run_times": ["relaxations with a learned potential, and not DFT, 5 runs (88 atoms): 1 to 18 s each on one shared H100.", "search for a cluster's structures on the learned potential PET-MAD-S v1.6.0 (88 atoms): 289 s on 8 vCPUs (AMD EPYC).", "search for a cluster's structures on the learned potential PET-OMat-S v1.0.0 (88 atoms): 330 s on 8 vCPUs (AMD EPYC).", "r²SCAN+rVV10 points of a first look at a cluster, in the DFT code, 10 runs (88 atoms): 144 to 1,159 s each on 8 vCPUs (AMD EPYC, Intel Xeon).", "r²SCAN+rVV10 points of a first look at a cluster (first steps chosen on PET-MAD-S v1.6.0, corrected to them), in the DFT code, 2 runs (88 atoms): 297 to 421 s each on 8 vCPUs (AMD EPYC).", "r²SCAN+rVV10 points of a first look at a cluster (first steps chosen on PET-OMat-S v1.0.0, corrected to them), in the DFT code, 2 runs (88 atoms): 142 to 181 s each on 8 vCPUs (AMD EPYC).", "r²SCAN+rVV10 points that relax a cluster (first steps chosen on PET-OMat-S v1.0.0, corrected to them), in the DFT code, 2 runs (88 atoms): 783 to 1,398 s each on 8 vCPUs (AMD EPYC).", "r²SCAN+rVV10 points that relax a cluster, with the search for lower states, in the DFT code, 2 runs (88 atoms): 420 to 1,299 s each on 16 vCPUs (AMD EPYC, AMD EPYC 9755).", "RPBE points that relax a cluster, with the search for lower states, in the DFT code, 2 runs (88 atoms): 528 to 1,230 s each on 16 vCPUs (Intel Xeon).", "PBEsol points that relax a cluster, with the search for lower states, in the DFT code, 2 runs (88 atoms): 197 to 625 s each on 16 vCPUs (AMD EPYC, AMD EPYC 9755).", "r²SCAN+rVV10 single points of a cluster lifted off its slab, with the search for lower states, in the DFT code, 2 runs (4 atoms): 386 to 1,084 s each on 8 vCPUs (AMD EPYC 9755)."]}